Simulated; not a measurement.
{"material": "Cmcm ScSi(010) on P-43m Cu₃NbS₄(110)", "family": "metals on semiconductors and insulators", "design": {"substrate": "Cu3NbS4", "film": "ScSi", "fit": 1}, "method": "One abrupt interface between two stoichiometric slabs in vacuum, at 0 K, with the film strained to the substrate. Indices are on the axes of each space group's standard setting. Each crystal was relaxed beforehand in r²SCAN+rVV10 in VASP. The learned potential PET-MAD ranked its faces and endings, and with D3 chose the arrangement, and but for magnetic metals and some other magnets set the film's thinning and inner displacements and each slab's far face, which DFT holds as they are. r²SCAN+rVV10 in our DFT code (PAW, 480 eV, dipole correction) relaxed up to 6 Å on each side of the interface, and the same atoms of each slab alone, for up to three pairs of endings. The values are those of the pair with the highest work of separation less the cost of its two cuts, which is the potential's less what the bare slabs gain in DFT. Band edges are those of the unstrained bulk crystals in HSE06, plus any spin–orbit shift from r²SCAN in VASP, lined up by the atoms' potentials in each slab's middle, and followed to the interface along any field there.", "check_against_measurements": {"summary": "The barriers were compared with published measurements on 249 pairs, whatever face was measured and with a pair's two barriers related by its measured gap, and were 0.45 eV off for electrons and 0.53 for holes (root mean square), with the largest misses on wide gaps. Their differences between two substrates under one metal beat predicting none, though for electrons only narrowly without the gaps of over 5 eV, but those between two metals on one substrate didn't: they were 0.44 eV off against 0.38, though 70% of those measured at 0.2 eV or more had the right sign. The works were compared with those of 62 pairs, mostly from liquid drops on ceramics or glass and then raised by 28% (the median by which the solid metals' calculated surface energies exceed their liquids' measured surface tensions), and were 0.76 J/m² too high on average, most of all on nitrides, SiC and diamond, and their differences were worse than predicting none (1.04 against 0.54 J/m²). The dipole is unchecked. Where two metals' barriers were calculated to differ by 0.65 eV or more, the measured difference was typically a third of that, so a ranking of metals is the calculation's, and may not hold in real contacts. The 25 electron barriers that were calculated at 0.6 eV or less, with 1.5 eV or more for holes, were 0.5 eV too low on average. About a fifth of the library was added after this comparison: most of its magnets, ordered alloys and semimetals, every crystal of over 24 atoms, and those with Pr, Nd or a noble gas. Eleven electron barriers with those metals, seven of them Cr's, were then 0.77 eV off, or 0.43 without Cr on BN, which was 2.2 eV too low. Three more were stopped unfinished.", "properties": {"electron barrier": {"bar": "missed, with an error in a change of substrate of 0.63 eV, against a bar of 0.40 and 1.31 for predicting no change", "least_change_taken_as_resolved": "0.65 eV"}, "hole barrier": {"bar": "missed, with an error in a change of substrate of 0.80 eV, against a bar of 0.40 and 1.71 for predicting no change", "least_change_taken_as_resolved": "0.8 eV"}}, "failed": {"a barrier's change between two metals on one substrate": "an error of 0.44 eV, against a bar of 0.40 and 0.38 for predicting no change", "work of separation": "an error in a change of 1.04 J/m², against a bar of 0.45 and 0.54 for predicting no change"}}, "known_limit": "Against measurements of liquid metals on crystals with a gap, this method's works of separation did worse than predicting no change. They are those of ideal, clean faces, and can be many times the measured ones, above all on diamond, SiC and nitrides.", "warnings": ["Nothing tests how far the two crystals would react in time, or whether this interface could be grown. Other faces, endings or oxygen contents can give very different values."], "caution": "Some of these results are doubtful; see the notes after them.", "substrate": {"formula": "Cu3NbS4", "space_group": "P-43m", "lattice_lengths_A": [5.448, 5.448, 5.448], "face": "(110)", "cells_in_the_ending": 1, "outer_planes_before_relaxing": "CuS, CuNbS₂ at 1.9 Å (the cut goes through a plane of Cu₂S₂, and leaves it partly filled, with CuS)", "on_the_relaxed_bare_face": "each element's outermost atom lies at a depth of 0.0 Å for S, 1.7 Å for Nb and 1.9 Å for Cu", "hse06_gap_eV": 2.58, "r2scan_rvv10_gap_without_spin_orbit_coupling_eV": 1.81, "spin_orbit_coupling_included": true, "bare_ionisation_energy_eV": 7.5, "bare_electron_affinity_eV": 4.92}, "film": {"formula": "ScSi", "space_group": "Cmcm", "lattice_lengths_A": [3.986, 9.885, 3.663], "face": "(010)", "cells_in_the_ending": 1, "outer_planes_before_relaxing": "Sc, Si at 0.6 Å, Si at 2.2 Å, Sc at 2.8 Å", "on_the_relaxed_bare_face": "each element's outermost atom lies at a depth of 0.0 Å for Sc and 0.5 Å for Si", "note": "The lattice lengths are the unstrained crystal's, and the bare levels the strained film's.", "bare_work_function_eV": 2.58}, "fit": "6 cells of ScSi(010) on 2 of Cu₃NbS₄(110), with [100] along [1-10], in 83.9 Å² and 152 atoms; the film is strained by −0.9% and −3.4% in the plane and +1.0% along its normal", "values": {"electron_barrier_eV": 0.94, "hole_barrier_eV": 1.64, "work_of_separation_J_per_m2": 1.3, "shortest_distance_across_A": 2.32, "interface_dipole_eV": -3.28}, "standard_errors": {}, "definitions": {"electron_barrier_eV": "The substrate's conduction edge less the Fermi level.", "hole_barrier_eV": "The Fermi level less the substrate's valence edge.", "work_of_separation_J_per_m2": "The energy to part the interface into two relaxed slabs, with the film still strained.", "shortest_distance_across_A": "The shortest distance between an atom of the substrate and one of the film.", "interface_dipole_eV": "How far joining raises the film's levels against the substrate's, from where a common vacuum level puts them."}, "search": ["the learned potential PET-MAD, with D3's dispersion, relaxed 32 placings, and has a work of separation of 1.71 J/m² for this one", "Cu₃NbS₄ ends, before relaxing and in one cell of its face, in CuS, CuNbS₂ at 1.9 Å (the cut goes through a plane of Cu₂S₂, and leaves it partly filled, with CuS)", "ScSi ends, before relaxing and in one cell of its face, in Sc, Si at 0.6 Å, Si at 2.2 Å, Sc at 2.8 Å"], "other_endings": [], "bonding": "shortest distance across 2.32 Å (Si–Cu, the film's atom first); contacts within 1.17 times their covalent radii and 0.7 Å of both atoms' shortest: Si–Cu 2.4 per nm² at 2.32–2.36 Å, Si–S 1.2 per nm² at 2.44 Å, Sc–S 9.5 per nm² at 2.49–2.87 Å, Sc–Cu 6.0 per nm² at 2.67–3.13 Å, Si–Nb 1.2 per nm² at 2.71 Å, Sc–Nb 2.4 per nm² at 3.16–3.23 Å", "structure": {"cell_A": [[0.0, 7.704, 0.0], [-10.896, 0.0, 0.0], [0.0, 0.0, 46.08]], "symbols": "Cu S Cu Nb S S S Cu Cu S Cu Nb S S S Cu Cu S Cu Nb S S S Cu Cu S Cu Nb S S S Cu Cu S Cu Nb S S S Cu Cu S Cu Nb S S S Cu Cu S Cu Nb S S S Cu Cu S Cu Nb S S S Cu Cu S Cu Nb S S S Cu Cu S Cu Nb S S S Cu Sc Si Si Sc Sc Si Si Sc Sc Si Si Sc Sc Si Si Sc Sc Si Si Sc Sc Si Si Sc Sc Si Si Sc Sc Si Si Sc Sc Si Si Sc Sc Si Si Sc Sc Si Si Sc Sc Si Si Sc Sc Si Si Sc Sc Si Si Sc Sc Si Si Sc Sc Si Si Sc Sc Si Si Sc Sc Si Si Sc", "substrate_atoms": 80, "positions_from_the_learned_potential_A": [[-2.48, 5.98, 7.26], [-1.27, 4.19, 6.82], [-5.44, 3.94, 8.74], [-2.71, 3.85, 8.64], [-4.05, 5.81, 8.82], [-4.09, 2.04, 8.71], [-1.41, 3.81, 10.56], [-2.78, 1.93, 10.61], [-2.68, 5.74, 10.67], [-1.39, 0.0, 10.68], [-5.45, 0.0, 12.56], [-2.72, 0.0, 12.56], [-4.06, 1.89, 12.56], [-4.06, 5.82, 12.56], [-1.39, 0.0, 14.45], [-2.72, 5.78, 14.49], [-2.72, 1.93, 14.49], [-1.39, 3.85, 14.53], [-5.45, 3.85, 16.41], [-2.72, 3.85, 16.41], [-4.06, 5.74, 16.41], [-4.06, 1.96, 16.41], [-1.39, 3.85, 18.3], [-2.72, 1.93, 18.34], [-2.72, 5.78, 18.34], [-1.39, 0.0, 18.38], [-5.45, 0.0, 20.27], [-2.72, 0.0, 20.27], [-4.06, 1.89, 20.27], [-4.06, 5.82, 20.27], [-1.34, 0.03, 22.14], [-2.65, 5.69, 22.16], [-2.78, 1.93, 22.22], [-1.48, 3.78, 22.22], [-5.62, 3.64, 24.23], [-2.48, 3.77, 24.43], [-3.05, 6.09, 24.43], [-4.14, 1.96, 24.07], [-0.17, 3.79, 25.08], [-2.28, 0.49, 25.02], [-7.93, 5.98, 7.26], [-6.72, 4.19, 6.82], [-10.88, 3.94, 8.74], [-8.16, 3.85, 8.64], [-9.5, 5.81, 8.82], [-9.54, 2.04, 8.71], [-6.86, 3.81, 10.56], [-8.23, 1.93, 10.61], [-8.13, 5.74, 10.67], [-6.84, 0.0, 10.68], [0.0, 0.0, 12.56], [-8.17, 0.0, 12.56], [-9.51, 1.89, 12.56], [-9.51, 5.82, 12.56], [-6.84, 0.0, 14.45], [-8.17, 5.78, 14.49], [-8.17, 1.93, 14.49], [-6.84, 3.85, 14.53], [0.0, 3.85, 16.41], [-8.17, 3.85, 16.41], [-9.51, 5.74, 16.41], [-9.51, 1.96, 16.41], [-6.84, 3.85, 18.3], [-8.17, 1.93, 18.34], [-8.17, 5.78, 18.34], [-6.84, 0.0, 18.38], [0.0, 0.0, 20.27], [-8.17, 0.0, 20.27], [-9.51, 1.89, 20.27], [-9.51, 5.82, 20.27], [-6.78, 0.03, 22.11], [-8.06, 5.78, 22.15], [-8.18, 1.93, 22.17], [-6.99, 3.8, 22.33], [-10.68, 5.23, 22.18], [-8.51, 4.06, 24.2], [-9.61, 6.18, 23.94], [-8.88, 1.67, 24.3], [-6.47, 5.65, 24.75], [-10.39, 0.23, 25.13], [-2.65, 5.88, 39.26], [-4.47, 0.1, 38.75], [-2.65, 0.09, 37.17], [-4.47, 2.02, 36.54], [-2.65, 0.09, 34.41], [-4.46, 5.87, 33.79], [-2.65, 5.87, 32.2], [-4.46, 0.09, 31.59], [-2.68, 5.85, 29.42], [-4.47, 0.11, 28.87], [-2.68, 0.1, 27.34], [-4.47, 2.03, 26.57], [-2.65, 2.02, 39.26], [-4.47, 3.95, 38.75], [-2.65, 3.95, 37.17], [-4.47, 5.87, 36.54], [-2.65, 3.95, 34.41], [-4.46, 2.02, 33.79], [-2.65, 2.02, 32.2], [-4.46, 3.95, 31.59], [-2.65, 2.05, 29.46], [-4.48, 3.93, 28.82], [-2.7, 3.94, 27.21], [-4.58, 5.83, 26.46], [-6.28, 5.88, 39.26], [-8.1, 0.1, 38.75], [-6.28, 0.09, 37.17], [-8.1, 2.02, 36.54], [-6.28, 0.09, 34.41], [-8.09, 5.87, 33.79], [-6.28, 5.87, 32.2], [-8.09, 0.09, 31.59], [-6.27, 5.86, 29.43], [-8.1, 0.1, 28.86], [-6.26, 0.12, 27.35], [-8.08, 1.97, 26.62], [-6.28, 2.02, 39.26], [-8.1, 3.95, 38.75], [-6.28, 3.95, 37.17], [-8.1, 5.87, 36.54], [-6.28, 3.95, 34.41], [-8.09, 2.02, 33.79], [-6.28, 2.02, 32.2], [-8.09, 3.95, 31.59], [-6.28, 2.02, 29.49], [-8.08, 3.94, 28.87], [-6.3, 3.89, 27.31], [-8.06, 5.94, 26.61], [-9.92, 5.88, 39.26], [-0.83, 0.1, 38.75], [-9.92, 0.09, 37.17], [-0.83, 2.02, 36.54], [-9.91, 0.09, 34.41], [-0.83, 5.87, 33.79], [-9.91, 5.87, 32.2], [-0.83, 0.09, 31.59], [-9.92, 5.85, 29.42], [-0.86, 0.09, 28.87], [-9.95, 0.08, 27.38], [-0.84, 2.03, 26.7], [-9.92, 2.02, 39.26], [-0.83, 3.95, 38.75], [-9.92, 3.95, 37.17], [-0.83, 5.87, 36.54], [-9.91, 3.95, 34.41], [-0.83, 2.02, 33.79], [-9.91, 2.02, 32.2], [-0.83, 3.95, 31.59], [-9.93, 2.06, 29.42], [-0.84, 3.98, 28.75], [-9.81, 3.98, 27.18], [-0.93, 5.9, 26.34]], "relaxed_positions_A": [[-2.48, 5.98, 7.26], [-1.27, 4.19, 6.82], [-5.44, 3.94, 8.74], [-2.71, 3.85, 8.64], [-4.05, 5.81, 8.82], [-4.09, 2.04, 8.71], [-1.41, 3.81, 10.56], [-2.78, 1.93, 10.61], [-2.68, 5.74, 10.67], [-1.39, 0.0, 10.68], [-5.45, 0.0, 12.56], [-2.72, 0.0, 12.56], [-4.06, 1.89, 12.56], [-4.06, 5.82, 12.56], [-1.39, 0.0, 14.45], [-2.72, 5.78, 14.49], [-2.72, 1.93, 14.49], [-1.39, 3.85, 14.53], [-5.45, 3.85, 16.41], [-2.72, 3.85, 16.41], [-4.06, 5.74, 16.41], [-4.06, 1.96, 16.41], [-1.39, 3.85, 18.3], [-2.72, 1.93, 18.34], [-2.72, 5.78, 18.34], [-1.39, 0.0, 18.38], [-5.45, 0.0, 20.27], [-2.72, 0.0, 20.27], [-4.06, 1.89, 20.27], [-4.06, 5.82, 20.27], [-1.35, 0.02, 22.12], [-2.6, 5.71, 22.17], [-2.78, 1.92, 22.23], [-1.48, 3.76, 22.28], [-5.58, 3.63, 24.19], [-2.5, 3.77, 24.57], [-3.02, 6.08, 24.47], [-4.11, 1.96, 24.11], [-0.15, 3.79, 25.17], [-2.21, 0.43, 25.13], [-7.93, 5.98, 7.26], [-6.72, 4.19, 6.82], [-10.88, 3.94, 8.74], [-8.16, 3.85, 8.64], [-9.5, 5.81, 8.82], [-9.54, 2.04, 8.71], [-6.86, 3.81, 10.56], [-8.23, 1.93, 10.61], [-8.13, 5.74, 10.67], [-6.84, 0.0, 10.68], [0.0, 0.0, 12.56], [-8.17, 0.0, 12.56], [-9.51, 1.89, 12.56], [-9.51, 5.82, 12.56], [-6.84, 0.0, 14.45], [-8.17, 5.78, 14.49], [-8.17, 1.93, 14.49], [-6.84, 3.85, 14.53], [0.0, 3.85, 16.41], [-8.17, 3.85, 16.41], [-9.51, 5.74, 16.41], [-9.51, 1.96, 16.41], [-6.84, 3.85, 18.3], [-8.17, 1.93, 18.34], [-8.17, 5.78, 18.34], [-6.84, 0.0, 18.38], [0.0, 0.0, 20.27], [-8.17, 0.0, 20.27], [-9.51, 1.89, 20.27], [-9.51, 5.82, 20.27], [-6.77, 0.07, 22.09], [-8.0, 5.85, 22.22], [-8.17, 1.94, 22.19], [-6.97, 3.82, 22.27], [-10.54, 4.97, 22.22], [-8.47, 4.06, 24.17], [-9.6, 6.17, 23.88], [-8.86, 1.69, 24.33], [-6.5, 5.59, 24.78], [-10.41, 0.22, 25.15], [-2.67, 5.86, 39.35], [-4.49, 0.08, 38.84], [-2.67, 0.08, 37.26], [-4.49, 2.0, 36.63], [-2.67, 0.08, 34.5], [-4.48, 5.85, 33.89], [-2.67, 5.85, 32.3], [-4.48, 0.08, 31.68], [-2.68, 5.85, 29.48], [-4.48, 0.08, 28.97], [-2.73, 0.08, 27.41], [-4.48, 2.0, 26.62], [-2.67, 2.01, 39.35], [-4.49, 3.93, 38.84], [-2.67, 3.93, 37.26], [-4.49, 5.85, 36.63], [-2.67, 3.93, 34.5], [-4.48, 2.0, 33.89], [-2.67, 2.0, 32.3], [-4.48, 3.93, 31.68], [-2.67, 2.01, 29.52], [-4.49, 3.91, 28.92], [-2.73, 3.91, 27.27], [-4.59, 5.81, 26.52], [-6.3, 5.86, 39.35], [-8.12, 0.08, 38.84], [-6.3, 0.08, 37.26], [-8.12, 2.0, 36.63], [-6.3, 0.08, 34.5], [-8.12, 5.85, 33.89], [-6.3, 5.85, 32.3], [-8.12, 0.08, 31.68], [-6.27, 5.85, 29.53], [-8.1, 0.08, 28.94], [-6.26, 0.09, 27.41], [-8.09, 1.94, 26.7], [-6.3, 2.01, 39.35], [-8.12, 3.93, 38.84], [-6.3, 3.93, 37.26], [-8.12, 5.85, 36.63], [-6.3, 3.93, 34.5], [-8.12, 2.0, 33.89], [-6.3, 2.0, 32.3], [-8.12, 3.93, 31.68], [-6.29, 2.0, 29.56], [-8.08, 3.93, 28.97], [-6.3, 3.85, 27.39], [-8.04, 5.89, 26.72], [-9.94, 5.86, 39.35], [-0.86, 0.08, 38.84], [-9.94, 0.08, 37.26], [-0.86, 2.0, 36.63], [-9.93, 0.08, 34.5], [-0.85, 5.85, 33.89], [-9.93, 5.85, 32.3], [-0.85, 0.08, 31.68], [-9.93, 5.84, 29.47], [-0.86, 0.07, 28.94], [-9.94, 0.04, 27.41], [-0.84, 2.01, 26.77], [-9.94, 2.01, 39.35], [-0.86, 3.93, 38.84], [-9.94, 3.93, 37.26], [-0.86, 5.85, 36.63], [-9.93, 3.93, 34.5], [-0.85, 2.0, 33.89], [-9.93, 2.0, 32.3], [-0.85, 3.93, 31.68], [-9.94, 2.03, 29.48], [-0.86, 3.96, 28.82], [-9.83, 3.97, 27.27], [-0.94, 5.9, 26.44]], "largest_force_eV_per_A": 0.067}, "notes_on_the_results": {"warnings": ["Cu₃NbS₄'s bare levels, and so the dipole, are those of its partly filled plane, and may be far from a real surface's. So may the line-up, where the crystals hardly bond.", "The joined cell has rearranged, moving an atom of Cu in Cu₃NbS₄ by 3.2 Å, and another search could end elsewhere.", "Alone, the slab of Cu₃NbS₄ has rearranged, moving an atom of Cu by 4.0 Å. Its bare levels are that slab's, and the work is measured against it."]}, "run_times": ["structure search with the learned potential PET-MAD and D3 (152 atoms): 308 s on 16 vCPUs (AMD EPYC).", "r²SCAN+rVV10 potentials and edges of a bulk crystal in our DFT code (8 atoms): 8 s on 16 vCPUs (Intel Xeon).", "HSE06 band edges of a bulk crystal in our DFT code (8 atoms): 28 s on 16 vCPUs (AMD EPYC).", "r²SCAN+rVV10 relaxation of a slab in our DFT code, 3 runs (72 to 152 atoms): 87 to 301 s each on 16 vCPUs (AMD EPYC, Intel Xeon).", "r²SCAN+rVV10 single point of a slab in our DFT code, 2 runs (80 to 152 atoms): 177 to 643 s each on 16 vCPUs (Intel Xeon).", "r²SCAN+rVV10 single point of a slab in our DFT code (72 atoms): 235 s on 16 vCPUs (Intel Xeon)."]}